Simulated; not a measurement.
{"formula": "Mg3GaAs3", "space_group": "Pnma", "property": "orbital make-up of the electronic states", "method": {"name": "r²SCAN, with Löwdin's projections of the states", "program": "our DFT code", "known_error": "In our tests on 61 crystals, our DFT code and VASP agreed within 0.05 eV on a centre and 1 point on a share nine times in ten, but another choice of orbitals often changes a share by 10 to 60% of itself, and typically moves a centre by 0.1 eV, or by 0.3 for an early metal's d and 0.7 for a metal's p."}, "notes": ["Our DFT code projects the states on free atoms' orbitals, made orthogonal by Löwdin's method, and our own script averages over energy, so counts and shares are approximate.", "A shell's centre is the mean energy of the middle 80% of its filled states, over all its element's atoms, and its marks are the means around their 10% and 90% points. Its count includes its share of the bonds, so a formally empty shell has one too.", "Energies are from the valence-band top, and states are counted down to −17 eV. A shell may have gaps between its marks, so its centre is a mean and needn't be a level. Weight in a distant band can pull a mark far out, and the centre too.", "The shares of the highest filled and the lowest empty state are means over any states that are degenerate with them. Those within 0.3 eV can differ, since a flatter band nearby can outweigh that state."], "caution": "Some of these results are doubtful; see the notes after them.", "values": {"filled_shells": {"Ga 4s": {"electrons_per_atom": 1.1, "centre_eV": -7.67, "lower_mark_eV": -12.2, "upper_mark_eV": -3.9}, "Ga 4p": {"electrons_per_atom": 2.1, "centre_eV": null, "lower_mark_eV": null, "upper_mark_eV": -1.7}, "As 4s": {"electrons_per_atom": 1.7, "centre_eV": -10.64, "lower_mark_eV": -12.0, "upper_mark_eV": -5.9}, "As 4p": {"electrons_per_atom": 4.5, "centre_eV": -2.61, "lower_mark_eV": -5.4, "upper_mark_eV": -0.8}}, "shares_within_0.3_eV_of_the_valence_band_top_percent": {"As 4p": 94, "Ga 4p": 1, "the rest": 4}, "shares_within_0.3_eV_of_the_conduction_band_bottom_percent": {"As 4p": 23, "Ga 4s": 21, "Ga 4p": 7, "As 4s": 6, "the rest": 43}, "shares_of_the_highest_filled_state_percent": {"As 4p": 98, "the rest": 2}, "shares_of_the_lowest_empty_state_percent": {"Ga 4s": 27, "As 4p": 12, "As 4s": 11, "Ga 4p": 9, "the rest": 40}}, "structure": {"cell": {"a": 11.072, "b": 3.917, "c": 12.992}, "sites": [["Mg", "4c", 0.0564, 0.25, 0.0982], ["Mg", "4c", 0.258, 0.25, 0.2869], ["Mg", "4c", 0.3344, 0.25, 0.0054], ["Ga", "4c", 0.0592, 0.25, 0.7013], ["As", "4c", 0.0443, 0.25, 0.3719], ["As", "4c", 0.1136, 0.25, 0.8888], ["As", "4c", 0.2676, 0.25, 0.6276]], "relaxed_in": "r²SCAN", "starting_structure": "a guess, made by putting other elements into another crystal's structure, and relaxing or resizing it with learned potentials"}, "ground_state": {"method": "r²SCAN", "program": "our DFT code", "energy_above_hull_meV_per_atom": 115, "magnetic_order": "none"}, "notes_on_the_results": {"notes": ["Part of Ga 4p lies far down, among the s bands, which pull its lower mark down to −11.2 eV, and can pull its centre too, which comes out at −5.67 eV, so neither is given as a value.", "The rest of the states lies in shells that aren't named, such as most elements' outer s, or in no orbital, as between the atoms. At the conduction-band bottom it is so large that the named shells are a poor description. Most metals' empty p shells aren't projected on, so their neighbours' counts and shares take in part of that weight.", "The remaining notes are on the crystal's structure and ground state.", "At its size, the gap in r²SCAN is typically 20 to 40% too narrow, by our tests, and can be under half the real one."]}, "run_times": {"this_property": ["Our DFT code, r²SCAN single point with density of states (28 atoms, 72 k-points, 350-point k-mesh for the density of states): 2.0 min on 16 vCPUs (Intel Xeon)."]}}